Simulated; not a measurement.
{"material": "P4₂/n Zr₃Si(100) on Cmc2₁ SrBi₂Ta₂O₉(100)", "family": "metals on semiconductors and insulators", "design": {"substrate": "SrBi2Ta2O9", "film": "Zr3Si", "fit": 1}, "method": "One abrupt interface between two stoichiometric slabs in vacuum, at 0 K, with the film strained to the substrate. Indices are on the axes of each space group's standard setting. Each crystal was relaxed beforehand in r²SCAN+rVV10 in VASP. The learned potential PET-MAD ranked its faces and endings, and with D3 chose the arrangement, and but for magnetic metals and some other magnets set the film's thinning and inner displacements and each slab's far face, which DFT holds as they are. r²SCAN+rVV10 in our DFT code (PAW, 480 eV, dipole correction) relaxed up to 6 Å on each side of the interface, and the same atoms of each slab alone, for up to three pairs of endings. The values are those of the pair with the highest work of separation less the cost of its two cuts, which is the potential's less what the bare slabs gain in DFT. That pair's bare substrate is then looked up in a table, made once beforehand, of the slabs that this library's calculations relaxed for the same cut of that face. The lowest in the same cell and on the same k-mesh is taken, unless one on another mesh, or in a smaller cell that tiles this one, is clearly lower. Any with more paired anions is passed over. The table's slab is run as it stands, in this cell and on this k-mesh, and here it's 0.24 J/m² lower than the search's own. So the work of separation, the substrate's bare levels and the dipole are that slab's. The bare film is the search's own, and may not be its lowest. The field that carries the joined cell's band edges to the interface is still fitted with the search's own slab. Band edges are those of the unstrained bulk crystals in HSE06, plus any spin–orbit shift, lined up by the atoms' potentials in each slab's middle, and followed to the interface along any field there. The spin–orbit shifts of SrBi₂Ta₂O₉ are HSE06's own, on that build. They're how far the whole zone's edges move, against the mean potential, when the coupling is turned on.", "check_against_measurements": {"summary": "The barriers were compared with published measurements on 249 pairs, whatever face was measured and with a pair's two barriers related by its measured gap, and were 0.45 eV off for electrons and 0.53 for holes (root mean square), with the largest misses on wide gaps. Their differences between two substrates under one metal beat predicting none, though for electrons only narrowly without the gaps of over 5 eV, but those between two metals on one substrate didn't: they were 0.44 eV off against 0.38, though 70% of those measured at 0.2 eV or more had the right sign. The works were compared with those of 62 pairs, mostly from liquid drops on ceramics or glass and then raised by 28% (the median by which the solid metals' calculated surface energies exceed their liquids' measured surface tensions), and were 0.76 J/m² too high on average, most of all on nitrides, SiC and diamond, and their differences were worse than predicting none (1.04 against 0.54 J/m²). The dipole is unchecked. Where two metals' barriers were calculated to differ by 0.65 eV or more, the measured difference was typically a third of that, so a ranking of metals is the calculation's, and may not hold in real contacts. The 25 electron barriers that were calculated at 0.6 eV or less, with 1.5 eV or more for holes, were 0.5 eV too low on average. About a fifth of the library was added after this comparison: most of its magnets, ordered alloys and semimetals, every crystal of over 24 atoms, and those with Pr, Nd or a noble gas. Eleven electron barriers with those metals, seven of them Cr's, were then 0.77 eV off, or 0.43 without Cr on BN, which was 2.2 eV too low. Three more were stopped unfinished.", "properties": {"electron barrier": {"bar": "missed, with an error in a change of substrate of 0.63 eV, against a bar of 0.40 and 1.31 for predicting no change", "least_change_taken_as_resolved": "0.65 eV"}, "hole barrier": {"bar": "missed, with an error in a change of substrate of 0.80 eV, against a bar of 0.40 and 1.71 for predicting no change", "least_change_taken_as_resolved": "0.8 eV"}}, "failed": {"a barrier's change between two metals on one substrate": "an error of 0.44 eV, against a bar of 0.40 and 0.38 for predicting no change", "work of separation": "an error in a change of 1.04 J/m², against a bar of 0.45 and 0.54 for predicting no change"}}, "known_limit": "Against measurements of liquid metals on crystals with a gap, this method's works of separation did worse than predicting no change. They are those of ideal, clean faces, and can be many times the measured ones, above all on diamond, SiC and nitrides. Our DFT code often warns that a k-mesh, which is shifted off Γ, lacks the crystal's symmetry. For 107 bulk crystals with that warning, the HSE06 gaps were within 0.1 eV of VASP's. Its effect on the slabs is untested.", "warnings": ["Only those faces of SrBi₂Ta₂O₉ that have small cells were tried, so it may have one of lower energy.", "Only those faces of Zr₃Si that have small cells were tried, so it may have one of lower energy.", "Nothing tests how far the two crystals would react in time, or whether this interface could be grown. Other faces, endings or oxygen contents can give very different values."], "caution": "Some of these results are doubtful; see the notes after them.", "substrate": {"formula": "SrBi2Ta2O9", "space_group": "Cmc2_1", "lattice_lengths_A": [24.755, 5.533, 5.518], "face": "(100)", "cells_in_the_ending": 1, "outer_planes_before_relaxing": "O₂, Bi₂ at 1.3 Å, O₂ at 2.3 Å (the cut goes through a plane of O₄, and leaves it partly filled, with O₂)", "on_the_relaxed_bare_face": "each element's outermost atom lies at a depth of 0.0 Å for Bi, 0.6 Å for O, 4.9 Å for Ta and 7.1 Å for Sr", "hse06_gap_eV": 3.74, "r2scan_rvv10_gap_without_spin_orbit_coupling_eV": 2.9, "spin_orbit_coupling_included": true, "bare_ionisation_energy_eV": 5.98, "bare_electron_affinity_eV": 2.24}, "film": {"formula": "Zr3Si", "space_group": "P4_2/n", "lattice_lengths_A": [11.0, 11.0, 5.432], "face": "(100)", "cells_in_the_ending": 1, "outer_planes_before_relaxing": "Zr₂, Zr at 0.6 Å, ZrSi at 1.2 Å, Zr at 1.5 Å", "on_the_relaxed_bare_face": "each element's outermost atom lies at a depth of 0.0 Å for Zr and 1.1 Å for Si", "note": "The lattice lengths are the unstrained crystal's, and the bare levels the strained film's.", "bare_work_function_eV": 3.47}, "fit": "1 cell of Zr₃Si(100) on 2 of SrBi₂Ta₂O₉(100), with [001] along [001], in 61.1 Å² and 160 atoms; the film is strained by +1.6% and +0.6% in the plane and −0.8% along its normal", "values": {"electron_barrier_eV": null, "hole_barrier_eV": null, "work_of_separation_J_per_m2": null, "shortest_distance_across_A": null, "interface_dipole_eV": null}, "standard_errors": {}, "definitions": {"electron_barrier_eV": "The substrate's conduction edge less the Fermi level.", "hole_barrier_eV": "The Fermi level less the substrate's valence edge.", "work_of_separation_J_per_m2": "The energy to part the interface into two relaxed slabs, with the film still strained.", "shortest_distance_across_A": "The shortest distance between an atom of the substrate and one of the film.", "interface_dipole_eV": "How far joining raises the film's levels against the substrate's, from where a common vacuum level puts them."}, "search": ["SrBi₂Ta₂O₉ ends, before relaxing and in one cell of its face, in O₂, Bi₂ at 1.3 Å, O₂ at 2.3 Å (the cut goes through a plane of O₄, and leaves it partly filled, with O₂)", "Zr₃Si ends, before relaxing and in one cell of its face, in Zr₂, Zr at 0.6 Å, ZrSi at 1.2 Å, Zr at 1.5 Å"], "other_endings": null, "bonding": null, "structure": {"cell_A": [[5.518, 0.0, 0.0], [0.0, 11.066, 0.0], [0.0, 0.0, 56.0]], "symbols": "O O Bi Bi O O Ta Ta O O O O Sr Sr O O O O O O Ta Ta O O Bi Bi O O O O Bi Bi O O Ta Ta O O O O Sr Sr O O O O Ta Ta O O O O Bi Bi O O O O Bi Bi O O Ta Ta O O O O Sr Sr O O O O O O Ta Ta O O Bi Bi O O O O Bi Bi O O Ta Ta O O O O Sr Sr O O O O Ta Ta O O O O Bi Bi O O Si Zr Zr Si Zr Zr Zr Zr Si Zr Zr Si Zr Zr Zr Zr Si Zr Zr Si Zr Zr Zr Zr Si Zr Zr Si Zr Zr Zr Zr Si Zr Zr Si Zr Zr Zr Zr Si Zr Zr Si Zr Zr Zr Zr", "substrate_atoms": 112, "positions_from_the_learned_potential_A": [[1.39, 0.34, 7.6], [4.15, 5.21, 7.6], [5.3, 0.95, 8.71], [2.54, 4.6, 8.7], [2.87, 0.78, 10.01], [0.11, 4.76, 10.02], [2.83, 1.35, 11.82], [0.07, 4.18, 11.81], [4.29, 2.71, 11.75], [1.53, 2.82, 11.76], [1.44, 0.04, 12.27], [4.2, 5.49, 12.28], [2.79, 4.14, 13.89], [0.03, 1.39, 13.89], [0.13, 3.92, 13.89], [2.89, 1.61, 13.89], [4.17, 5.45, 15.6], [1.41, 0.08, 15.6], [1.6, 2.88, 15.99], [4.36, 2.65, 15.99], [0.07, 4.16, 15.99], [2.83, 1.37, 15.99], [0.15, 4.5, 17.84], [2.91, 1.03, 17.84], [2.55, 4.32, 18.84], [5.3, 1.22, 18.84], [1.3, 2.82, 20.05], [4.06, 2.71, 20.05], [4.06, 5.48, 20.11], [1.3, 0.05, 20.11], [5.3, 3.98, 21.32], [2.55, 1.55, 21.32], [2.91, 3.8, 22.32], [0.15, 1.73, 22.32], [2.83, 4.14, 24.17], [0.07, 1.39, 24.17], [4.36, 5.42, 24.17], [1.6, 0.12, 24.17], [1.41, 2.85, 24.56], [4.17, 2.68, 24.56], [2.79, 1.37, 26.27], [0.03, 4.16, 26.27], [0.13, 1.16, 26.27], [2.89, 4.38, 26.27], [4.22, 2.73, 28.07], [1.43, 2.79, 27.99], [0.1, 1.38, 28.37], [2.8, 4.13, 28.38], [1.6, 0.07, 28.25], [4.25, 5.48, 28.31], [0.29, 1.28, 30.31], [2.75, 3.94, 30.24], [3.0, 1.22, 30.83], [4.94, 4.43, 31.25], [4.28, 2.48, 32.31], [1.27, 2.77, 33.26], [1.39, 5.88, 7.6], [4.15, 10.75, 7.6], [5.3, 6.48, 8.71], [2.54, 10.13, 8.7], [2.87, 6.31, 10.01], [0.11, 10.29, 10.02], [2.83, 6.89, 11.82], [0.07, 9.71, 11.81], [4.29, 8.24, 11.75], [1.53, 8.35, 11.76], [1.44, 5.57, 12.27], [4.2, 11.02, 12.28], [2.79, 9.67, 13.89], [0.03, 6.92, 13.89], [0.13, 9.46, 13.89], [2.89, 7.14, 13.89], [4.17, 10.98, 15.6], [1.41, 5.62, 15.6], [1.6, 8.42, 15.99], [4.36, 8.18, 15.99], [0.07, 9.69, 15.99], [2.83, 6.91, 15.99], [0.15, 10.03, 17.84], [2.91, 6.57, 17.84], [2.55, 9.85, 18.84], [5.3, 6.75, 18.84], [1.3, 8.35, 20.05], [4.06, 8.25, 20.05], [4.06, 11.01, 20.11], [1.3, 5.59, 20.11], [5.3, 9.52, 21.32], [2.55, 7.08, 21.32], [2.91, 9.33, 22.32], [0.15, 7.27, 22.32], [2.83, 9.67, 24.17], [0.07, 6.93, 24.17], [4.36, 10.95, 24.17], [1.6, 5.65, 24.17], [1.41, 8.38, 24.56], [4.17, 8.22, 24.56], [2.79, 6.91, 26.27], [0.03, 9.69, 26.27], [0.13, 6.69, 26.27], [2.89, 9.91, 26.27], [4.2, 8.28, 27.91], [1.46, 8.33, 28.04], [0.04, 6.89, 28.35], [2.85, 9.66, 28.3], [1.49, 5.58, 28.34], [4.36, 10.99, 28.24], [5.37, 7.32, 30.18], [3.1, 9.69, 30.24], [2.05, 6.05, 31.66], [0.2, 9.51, 30.61], [4.02, 8.11, 33.35], [1.59, 8.48, 32.1], [4.58, 8.97, 48.4], [1.73, 9.7, 48.35], [1.73, 1.8, 47.82], [4.35, 2.58, 47.76], [0.28, 6.85, 47.21], [3.07, 4.86, 46.9], [4.66, 0.06, 46.79], [3.1, 8.19, 46.2], [1.96, 10.89, 45.97], [0.38, 3.78, 45.87], [3.2, 2.29, 45.1], [1.62, 6.24, 44.97], [0.43, 8.92, 44.81], [4.43, 6.1, 44.29], [0.57, 1.18, 43.94], [3.33, 10.14, 43.64], [4.78, 3.53, 43.22], [1.97, 4.28, 43.06], [1.97, 7.34, 42.45], [4.78, 8.09, 42.3], [3.38, 1.47, 41.86], [0.61, 10.42, 41.57], [4.41, 5.49, 41.24], [0.49, 2.66, 40.79], [1.6, 5.36, 40.52], [3.24, 9.36, 40.4], [0.37, 7.78, 39.65], [2.01, 0.73, 39.54], [3.12, 3.42, 39.27], [4.71, 0.59, 38.81], [3.0, 6.73, 38.48], [0.24, 4.61, 38.2], [4.34, 9.11, 37.76], [1.64, 9.84, 37.56], [1.67, 1.8, 36.97], [4.39, 2.5, 36.78], [0.25, 7.04, 36.52], [3.02, 4.82, 36.22], [4.68, 11.06, 35.71], [3.14, 8.22, 35.39], [1.99, 10.86, 34.89], [0.39, 3.76, 34.86], [3.12, 2.31, 34.02], [1.59, 6.18, 34.35], [0.45, 8.87, 33.77], [4.37, 6.09, 33.62], [0.35, 1.07, 32.54], [3.18, 9.83, 32.46]], "relaxed_positions_A": [[1.39, 0.34, 7.6], [4.15, 5.21, 7.6], [5.3, 0.95, 8.71], [2.54, 4.6, 8.7], [2.87, 0.78, 10.01], [0.11, 4.76, 10.02], [2.83, 1.35, 11.82], [0.07, 4.18, 11.81], [4.29, 2.71, 11.75], [1.53, 2.82, 11.76], [1.44, 0.04, 12.27], [4.2, 5.49, 12.28], [2.79, 4.14, 13.89], [0.03, 1.39, 13.89], [0.13, 3.92, 13.89], [2.89, 1.61, 13.89], [4.17, 5.45, 15.6], [1.41, 0.08, 15.6], [1.6, 2.88, 15.99], [4.36, 2.65, 15.99], [0.07, 4.16, 15.99], [2.83, 1.37, 15.99], [0.15, 4.5, 17.84], [2.91, 1.03, 17.84], [2.55, 4.32, 18.84], [5.3, 1.22, 18.84], [1.3, 2.82, 20.05], [4.06, 2.71, 20.05], [4.06, 5.48, 20.11], [1.3, 0.05, 20.11], [5.3, 3.98, 21.32], [2.55, 1.55, 21.32], [2.91, 3.8, 22.32], [0.15, 1.73, 22.32], [2.83, 4.14, 24.17], [0.07, 1.39, 24.17], [4.36, 5.42, 24.17], [1.6, 0.12, 24.17], [1.41, 2.85, 24.56], [4.17, 2.68, 24.56], [2.79, 1.37, 26.27], [0.03, 4.16, 26.27], [0.13, 1.16, 26.27], [2.89, 4.38, 26.27], [4.2, 2.72, 28.05], [1.44, 2.81, 28.01], [0.1, 1.4, 28.38], [2.82, 4.17, 28.34], [1.59, 0.08, 28.29], [4.29, 5.46, 28.2], [0.21, 1.44, 30.31], [2.92, 4.1, 30.24], [3.03, 1.25, 30.9], [5.01, 4.48, 31.13], [4.28, 2.59, 32.37], [1.27, 2.86, 33.24], [1.39, 5.88, 7.6], [4.15, 10.75, 7.6], [5.3, 6.48, 8.71], [2.54, 10.13, 8.7], [2.87, 6.31, 10.01], [0.11, 10.29, 10.02], [2.83, 6.89, 11.82], [0.07, 9.71, 11.81], [4.29, 8.24, 11.75], [1.53, 8.35, 11.76], [1.44, 5.57, 12.27], [4.2, 11.02, 12.28], [2.79, 9.67, 13.89], [0.03, 6.92, 13.89], [0.13, 9.46, 13.89], [2.89, 7.14, 13.89], [4.17, 10.98, 15.6], [1.41, 5.62, 15.6], [1.6, 8.42, 15.99], [4.36, 8.18, 15.99], [0.07, 9.69, 15.99], [2.83, 6.91, 15.99], [0.15, 10.03, 17.84], [2.91, 6.57, 17.84], [2.55, 9.85, 18.84], [5.3, 6.75, 18.84], [1.3, 8.35, 20.05], [4.06, 8.25, 20.05], [4.06, 11.01, 20.11], [1.3, 5.59, 20.11], [5.3, 9.52, 21.32], [2.55, 7.08, 21.32], [2.91, 9.33, 22.32], [0.15, 7.27, 22.32], [2.83, 9.67, 24.17], [0.07, 6.93, 24.17], [4.36, 10.95, 24.17], [1.6, 5.65, 24.17], [1.41, 8.38, 24.56], [4.17, 8.22, 24.56], [2.79, 6.91, 26.27], [0.03, 9.69, 26.27], [0.13, 6.69, 26.27], [2.89, 9.91, 26.27], [4.2, 8.27, 27.94], [1.44, 8.34, 28.07], [0.04, 6.91, 28.39], [2.86, 9.65, 28.34], [1.52, 5.6, 28.32], [4.35, 11.0, 28.29], [5.3, 6.98, 30.22], [3.04, 9.57, 30.25], [2.05, 6.19, 31.6], [0.27, 9.75, 30.79], [4.05, 8.13, 33.3], [1.56, 8.43, 32.12], [4.58, 8.98, 48.39], [1.73, 9.72, 48.34], [1.73, 1.82, 47.8], [4.35, 2.59, 47.75], [0.28, 6.86, 47.2], [3.07, 4.88, 46.89], [4.66, 0.07, 46.78], [3.1, 8.21, 46.19], [1.96, 10.9, 45.96], [0.38, 3.8, 45.86], [3.2, 2.3, 45.09], [1.62, 6.25, 44.96], [0.43, 8.94, 44.8], [4.43, 6.11, 44.28], [0.57, 1.19, 43.93], [3.33, 10.16, 43.63], [4.78, 3.55, 43.21], [1.96, 4.29, 43.05], [1.97, 7.35, 42.44], [4.78, 8.1, 42.29], [3.38, 1.48, 41.85], [0.61, 10.44, 41.56], [4.41, 5.51, 41.23], [0.49, 2.67, 40.78], [1.6, 5.37, 40.51], [3.24, 9.37, 40.39], [0.37, 7.8, 39.64], [2.01, 0.74, 39.53], [3.12, 3.44, 39.26], [4.71, 0.61, 38.8], [3.0, 6.74, 38.47], [0.24, 4.63, 38.19], [4.33, 9.12, 37.76], [1.63, 9.85, 37.56], [1.66, 1.8, 36.96], [4.37, 2.52, 36.77], [0.27, 7.05, 36.49], [3.02, 4.87, 36.23], [4.68, 11.08, 35.71], [3.19, 8.2, 35.39], [1.99, 10.87, 34.89], [0.43, 3.79, 34.88], [3.11, 2.31, 34.02], [1.64, 6.19, 34.31], [0.43, 8.84, 33.82], [4.38, 6.09, 33.58], [0.35, 1.13, 32.55], [3.16, 9.81, 32.43]], "largest_force_eV_per_A": 0.06}, "notes_on_the_results": {"warnings": ["SrBi₂Ta₂O₉'s bare levels, and so the dipole, are those of its partly filled plane, and may be far from a real surface's. So may the line-up, where the crystals hardly bond.", "The crystals have begun to react or mix, and the values include that. These atoms have lost at least half of their shortest bonds to their own crystal, and are bonded to the other: 2 O of SrBi₂Ta₂O₉ (from Bi to Zr).", "Alone, the slab of SrBi₂Ta₂O₉ has rearranged, moving an atom of Bi by 2.8 Å. Its bare levels are that slab's, and the work is measured against it.", "The method joins the film to the table's slab again only where under 0.5 J/m² of work is left, so this joined cell is the search's own, and may not be the lowest. A lower one would have a higher work, and could have another line-up and dipole.", "The comparison with measurements had each search's own bare slabs and joined cell, so it doesn't test a work that is found this way.", "The comparison with measurements had no search of the whole zone, and took every spin–orbit shift from r²SCAN, so it doesn't test how the edges of SrBi₂Ta₂O₉ are found here."], "why_null": "Values of electron_barrier_eV, hole_barrier_eV, work_of_separation_J_per_m2, shortest_distance_across_A, interface_dipole_eV, other_endings and bonding that aren't known to be sound are left out."}, "run_times": ["structure search with the learned potential PET-MAD and D3 (160 atoms): 715 s on 16 vCPUs (AMD EPYC).", "r²SCAN+rVV10 potentials and edges of a bulk crystal in our DFT code (28 atoms): 16 s on 16 vCPUs (AMD EPYC).", "HSE06 band edges of a bulk crystal in our DFT code (28 atoms): 33 s on 60 vCPUs (AMD EPYC).", "r²SCAN+rVV10 relaxation of a slab in our DFT code, 5 runs (48 to 160 atoms): 70 to 1,850 s each on 16 vCPUs (AMD EPYC, Intel Xeon).", "r²SCAN+rVV10 single point of a slab in our DFT code, 2 runs (160 atoms): 311 to 318 s each on 60 vCPUs (AMD EPYC, Intel Xeon).", "r²SCAN+rVV10 single point of a slab in our DFT code, 3 runs (48 to 112 atoms): 89 to 238 s each on 16 vCPUs (Intel Xeon).", "r²SCAN+rVV10 single point of the table's slab in our DFT code (112 atoms): 247 s on 16 vCPUs (Intel Xeon).", "HSE06 band edges of SrBi₂Ta₂O₉, at listed points and over the zone, in our DFT code (28 atoms): 77 s on 16 vCPUs (AMD EPYC).", "HSE06 band edges of SrBi₂Ta₂O₉ over the zone, without and with spin–orbit coupling, each started from r²SCAN, in our DFT code (28 atoms): 733 s on 16 vCPUs (Intel Xeon)."]}